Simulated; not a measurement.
{"property": "ideal tensile strength", "host": "CaF2", "host_structure": "fluorite-type", "load": "tension along [1 0 0]", "series": ["Ideal strengths of fluorite-type CaF2", "The ideal strength of fluorite-type crystals in tension along [1 0 0]"], "definition": "The crystal is stretched along [1 0 0], which is z, with its atoms and the other five stresses relaxed. The x axis is along [0 1 0]. The ideal strength is the first peak of the true stress against the engineering strain, along a path that keeps the cell's periodicity and the symmetry that the load leaves. It is an upper bound for a crystal with no defects, and real ones usually fail far below it.", "method": "r²SCAN, PBEsol and RPBE each relaxed the crystal and followed its own path, in VASP 6.6.1 (a patched build), in a cell of 3 atoms with 512 k-points and Gaussian smearing of 0.07 eV. All values are from plane waves to 600 eV and the PAW datasets Ca_sv_GW and F_GW_new. Stresses were corrected for the basis's Pulay stress. An optimiser of ours relaxed whatever the load's symmetry leaves free, until what was left should change the stress by about 1% or 0.02 GPa, though a point, even the peak, can be some 6% high where the crystal is about to give way. The highest point was then nudged, within that symmetry, and relaxed again more tightly. A fall of under 2% or 0.03 GPa isn't counted as a peak. The peak is the highest calculated point, so its strain can be off by half a step, and its stress can be about 2% low. HSE06 is a single point at r²SCAN's peak, on 125 k-points. Its stress is the slope of its energy along that path, with r²SCAN's change to the finer mesh added, so it only estimates its own peak. The runs had no spin. r²SCAN's path was tested near its highest stress, and further back if it was unstable there. The test took the phonons by finite displacements (Phonopy), at the 8 wavevectors of a supercell of 24 atoms with 27 k-points, and long waves in every direction from the elastic constants under that stress. It misses instabilities at other wavevectors, and any that has healed by that strain. Wavevectors are in the conventional cell's reciprocal vectors. A long wave's stiffness isn't given where a phonon at Γ is imaginary. Gaps are those on the k-mesh. There is no spin–orbit coupling, zero-point motion or temperature.", "known_errors": "On the cases calculated so far, the main method missed its check against published measurements, most of them taken from abstracts or at second hand: the limit in tension should be at least the strength of the best whiskers, nanowires and sheets, and was 2.4 times that at the median of 31 axes. But it was over 10% below in 5, mostly fcc metals along [1 1 0], whose measurements are themselves doubtful. Over all, the order was right in 84% of the pairs whose measurements differ by over 30%. In a sample of cases, a finer k-mesh with less smearing moved most peaks by under 1%, but several metals' by up to 7%. Where a curve pauses, the mesh can also decide whether that pause counts as the first peak, and so change the value severalfold. Single points in a second code, our DFT code, on the same structures gave most peak stresses within 2%, and all over 1 GPa within 6%. Where PBEsol's peak was estimated in the same way as HSE06's, as a test, it missed that functional's own by 1% at the median, but by over 10% in a few cases.", "peak_stress_GPa": {"r2SCAN": 41.4, "PBEsol": 40.0, "RPBE": 32.0, "HSE06": 40.5}, "agreement": "The methods span 9.4 GPa, or 24% of their mean size.", "strain_at_the_peak_percent": {"r2SCAN": 50.0, "PBEsol": 50.0, "RPBE": 50.0}, "how_the_path_ends": {"r2SCAN, PBEsol and RPBE": "The stress passes through a smooth peak."}, "earlier_instability": "In r²SCAN the path becomes unstable at about 10.3% strain and 14.1 GPa, which is 34% of its highest stress, by a soft phonon at q = (1, 0, 0). Beyond that the crystal would leave this path. It may fail there, or turn into a less symmetric form that carries more, which wasn't followed.", "peak_stress_over_modulus_under_this_load_r2SCAN": 0.274, "unstrained_crystal": {"space_group": "Fm-3m (225)", "conventional_cell_to_which_the_indices_refer": {"r2SCAN": {"a_ang": 5.435}, "PBEsol": {"a_ang": 5.418}, "RPBE": {"a_ang": 5.608}}, "modulus_under_this_load_from_the_elastic_constants_r2SCAN_GPa": 151, "the_same_from_a_parabola_through_the_path's_first_three_points_r2SCAN_GPa": 151, "structure_r2SCAN": {"cell_ang": [[2.717, 2.717, 0.0], [0.0, 2.717, 2.717], [2.717, 0.0, 2.717]], "atoms_ang": ["Ca 0.000 0.000 0.000", "F 1.359 1.359 1.359", "F 4.076 4.076 4.076"]}}, "path_r2SCAN": {"columns": ["strain_percent", "stress_GPa", "energy_meV_per_atom", "volume_change_percent", "strain_along_x_percent", "strain_along_y_percent", "the_F–F_bond_that_stretches_most_ang", "gap_eV"], "rows": ["0.0 | 0.0 | 0.0 | 0.0 | 0.0 | 0.0 | 2.717 | 8.04", "1.0 | 1.49 | 0.6 | 0.6 | -0.2 | -0.2 | 2.745 | 7.98", "2.5 | 3.67 | 3.8 | 1.4 | -0.5 | -0.5 | 2.785 | 7.88", "5.0 | 7.18 | 15.0 | 2.9 | -1.0 | -1.0 | 2.853 | 7.67", "7.5 | 10.6 | 33.0 | 4.4 | -1.4 | -1.4 | 2.921 | 7.42", "10.0 | 13.8 | 57.6 | 6.1 | -1.8 | -1.8 | 2.989 | 7.15", "12.5 | 17.0 | 88.6 | 7.8 | -2.1 | -2.1 | 3.057 | 6.86", "15.0 | 20.0 | 125.5 | 9.6 | -2.4 | -2.4 | 3.125 | 6.56", "17.5 | 22.8 | 168.0 | 11.6 | -2.6 | -2.6 | 3.193 | 6.25", "20.0 | 25.5 | 215.9 | 13.7 | -2.7 | -2.7 | 3.261 | 5.95", "22.5 | 28.1 | 268.9 | 15.8 | -2.8 | -2.8 | 3.329 | 5.64", "25.0 | 30.4 | 326.6 | 18.1 | -2.8 | -2.8 | 3.397 | 5.34", "27.5 | 32.6 | 388.8 | 20.6 | -2.7 | -2.7 | 3.465 | 5.04", "30.0 | 34.5 | 455.1 | 23.3 | -2.6 | -2.6 | 3.533 | 4.76", "32.5 | 36.1 | 525.0 | 26.3 | -2.4 | -2.4 | 3.601 | 4.49", "35.0 | 37.4 | 598.4 | 29.5 | -2.1 | -2.1 | 3.669 | 4.22", "37.5 | 38.6 | 674.8 | 32.7 | -1.8 | -1.8 | 3.737 | 3.96", "40.0 | 39.6 | 753.8 | 35.9 | -1.5 | -1.5 | 3.804 | 3.71", "42.5 | 40.4 | 835.2 | 39.5 | -1.1 | -1.1 | 3.872 | 3.48", "45.0 | 40.9 | 918.5 | 43.2 | -0.6 | -0.6 | 3.94 | 3.25", "47.5 | 41.2 | 1003.6 | 47.1 | -0.1 | -0.1 | 4.008 | 3.03", "50.0 | 41.4 | 1090.0 | 51.2 | 0.4 | 0.4 | 4.076 | 2.82", "52.5 | 41.4 | 1177.6 | 55.5 | 1.0 | 1.0 | 4.144 | 2.63", "55.0 | 41.2 | 1265.9 | 59.9 | 1.6 | 1.6 | 4.212 | 2.44", "57.5 | 40.9 | 1354.9 | 64.5 | 2.2 | 2.2 | 4.28 | 2.26", "60.0 | 40.5 | 1444.2 | 69.4 | 2.9 | 2.9 | 4.348 | 2.08"]}, "tests_of_stability_r2SCAN": {"columns": ["strain_percent", "lowest_phonon", "stiffness_of_the_softest_long_wave_GPa"], "rows": ["10.0 | 0.77 THz at q = (1, 0, 0) | 19.0", "12.5 | 2.24i THz at q = (1, 0, 0) | 13.8", "15.0 | 3.25i THz at q = (1, 0, 0) | 8.5", "17.5 | 4.09i THz at q = (1, 0, 0) | 2.9", "27.5 | 6.41i THz at q = (1, 0, 0) | –", "42.5 | 8.31i THz at q = (1, 0, 0) | –"]}, "path_PBEsol_strain_percent_and_stress_GPa": "0.0 -0.01; 1.0 1.44; 2.5 3.55; 5.0 6.95; 7.5 10.2; 10.0 13.4; 12.5 16.5; 15.0 19.4; 17.5 22.2; 20.0 24.8; 22.5 27.3; 25.0 29.5; 27.5 31.6; 30.0 33.4; 32.5 34.9; 35.0 36.2; 37.5 37.4; 40.0 38.3; 42.5 39.0; 45.0 39.5; 47.5 39.8; 50.0 40.0; 52.5 39.9; 55.0 39.8; 57.5 39.5; 60.0 39.1", "path_RPBE_strain_percent_and_stress_GPa": "0.0 0.01; 1.0 1.28; 2.5 3.14; 5.0 6.11; 7.5 8.94; 10.0 11.6; 12.5 14.2; 15.0 16.6; 17.5 18.9; 20.0 21.0; 22.5 23.0; 25.0 24.7; 27.5 26.3; 30.0 27.6; 32.5 28.7; 35.0 29.7; 37.5 30.5; 40.0 31.1; 42.5 31.6; 45.0 31.8; 47.5 32.0; 50.0 32.0; 52.5 31.9; 55.0 31.7; 57.5 31.3", "at_the_highest_stress_r2SCAN": {"space_group": "I4/mmm (139)", "stresses_xx_yy_zz_yz_xz_xy_GPa_tension_positive": [-0.01, -0.01, 41.4, 0.0, 0.0, 0.0], "bonds_in_the_cell_with_their_lengths_unstrained_and_here_ang": ["2 F–F: 2.72 to 4.08", "8 Ca–F: 2.35 to 2.81", "4 F–F: 2.72 to 2.73"], "structure": {"cell_ang": [[2.728, 2.728, 0.0], [0.0, 2.728, 4.076], [2.728, 0.0, 4.076]], "atoms_ang": ["Ca 0.000 0.000 0.000", "F 1.364 1.364 2.038", "F 4.092 4.092 6.114"]}}, "gaps_there_on_HSE06's_mesh_eV": {"HSE06": 4.09, "r2SCAN": 2.85}, "run_times": ["r²SCAN relaxation of the crystal, in VASP (3 atoms): 102 s on 16 vCPUs (AMD EPYC).", "r²SCAN relaxations along the path, in VASP (3 atoms): 592 s on 16 vCPUs (AMD EPYC).", "HSE06 single point at the peak, in VASP (3 atoms): 330 s on 32 vCPUs (AMD EPYC).", "r²SCAN single point at the peak, in VASP (3 atoms): 13 s on 16 vCPUs (AMD EPYC).", "r²SCAN phonons and stiffness of the unstrained crystal, in VASP (24 atoms): 452 s on 32 vCPUs (AMD EPYC).", "r²SCAN phonons and stiffness of the strained crystal, in VASP, 6 runs (24 atoms): 262 to 305 s each on 32 vCPUs (AMD EPYC, Intel Xeon).", "PBEsol relaxation of the crystal, in VASP (3 atoms): 12 s on 16 vCPUs (AMD EPYC).", "PBEsol relaxations along the path, in VASP (3 atoms): 185 s on 16 vCPUs (AMD EPYC).", "RPBE relaxation of the crystal, in VASP (3 atoms): 18 s on 16 vCPUs (AMD EPYC).", "RPBE relaxations along the path, in VASP (3 atoms): 219 s on 16 vCPUs (AMD EPYC)."]}